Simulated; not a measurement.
{"formula": "La15GdO24", "space_group": "C2", "property": "band gap", "method": {"name": "HSE06, without phonons or spin–orbit coupling", "program": "dft"}, "notes": ["The least direct gap is taken within one spin.", "HSE06 with spin–orbit coupling isn't set up here for magnets.", "Coordinates of k are in the reciprocal axes of the conventional cell.", "The remaining notes are on the crystal's structure and ground state.", "r²SCAN can choose the wrong magnetic order, or give one to a crystal that really has none."], "caution": "The crystal's structure or ground state is in some doubt; see the notes after the results.", "structure": {"cell": {"a": 16.01, "b": 11.339, "c": 11.338, "beta": 134.86}, "sites": [["La", "2a", 0, 0.0005, 0], ["La", "2a", 0, 0.5, 0], ["La", "2b", 0, 0.5573, 0.5], ["La", "4c", 0.0006, 0.2776, 0.7494], ["La", "4c", 0.0019, 0.7813, 0.7497], ["La", "4c", 0.2198, 0.0301, 0.4716], ["La", "4c", 0.2222, 0.5286, 0.973], ["La", "4c", 0.2493, 0.2775, 0.7768], ["La", "4c", 0.2484, 0.7808, 0.7193], ["Gd", "2b", 0, 0.0606, 0.5], ["O", "4c", 0.0974, 0.9126, 0.4916], ["O", "4c", 0.1025, 0.1506, 0.2134], ["O", "4c", 0.1024, 0.4068, 0.7128], ["O", "4c", 0.1022, 0.6507, 0.9911], ["O", "4c", 0.1256, 0.1346, 0.769], ["O", "4c", 0.129, 0.4184, 0.2776], ["O", "4c", 0.1282, 0.6415, 0.4794], ["O", "4c", 0.1289, 0.9182, 0.9823], ["O", "4c", 0.1348, 0.1758, 0.5162], ["O", "4c", 0.1394, 0.3799, 0.0175], ["O", "4c", 0.1405, 0.6762, 0.7617], ["O", "4c", 0.14, 0.8804, 0.2638]], "relaxed_in": "r²SCAN", "starting_structure": "a guess, made by putting other elements into another crystal's structure, and relaxing or resizing it with learned potentials"}, "values": {"band_gap_eV": 4.96, "gap_type": "between opposite spins", "valence_top_at": "zone-boundary point k = (1, 0, 0)", "conduction_bottom_at": "Γ", "least_direct_gap_eV": 5.08, "least_direct_gap_at": "Γ", "band_gap_with_spin_orbit_eV": null}, "ground_state": {"method": "r²SCAN", "program": "dft", "energy_above_hull_meV_per_atom": 5, "band_gap_eV": 3.91, "magnetic_order": "ferromagnetic", "kind_of_order_is_decided_in_this_method": false}, "notes_on_the_results": {"notes": ["The valence top is in the majority spin, and the conduction bottom in the other.", "The remaining notes are on the crystal's structure and ground state.", "The magnetic order is undecided, since the lowest states are too close to rank with confidence. The spins lie 9.8 Å or more apart and hardly couple, so they would be paramagnetic at all but the lowest temperatures."], "on_the_method": {"known_error": "In our tests on crystals other than halides to which it gave 4 to 6 eV, HSE06 missed 14 measured band gaps by 0.4 eV on average, nearly always too narrow, and 28 edges of absorption by as much, either way."}}, "run_times": {"this_property": ["HSE06 single point (40 atoms, 2×2×2 k-mesh, spin-polarised): 58 s on 32 vCPUs (AMD EPYC)."]}}